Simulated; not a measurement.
{"formula": "CrNb2Te6", "space_group": "P-1", "property": "Bader charges", "method": {"name": "r²SCAN+rVV10, with Bader's analysis of the density", "program": "our DFT code", "known_error": "In our tests on over 100 crystals, our DFT code's and VASP's mean charges of an element differed by 0.01 e in the median, and by about 0.3 e at most, in perchlorates, where our DFT code's match a calculation with all the electrons."}, "notes": ["A Bader charge is not an oxidation state: in a salt it's usually smaller, and in an alloy it also counts how the atoms share the space.", "Our own script averages the atoms' charges, and gives any maximum of the density on a bond between two like atoms of a non-metal or metalloid to those atoms.", "Electrons between the atoms, as in an electride, count as an atom's unless the density has a maximum there.", "The values leave out spin–orbit coupling.", "The remaining notes are on the crystal's structure and ground state.", "r²SCAN+rVV10 can give a metal moments that are too large, or that the real one lacks, and can choose the wrong order."], "caution": "The crystal's structure or ground state is in some doubt; see the notes after the results.", "structure": {"cell": {"a": 7.366, "b": 8.228, "c": 8.947, "alpha": 110.06, "beta": 102.14, "gamma": 90.03}, "sites": [["Cr", "2i", 0.249, 0.006, 0.0075], ["Nb", "2i", 0.1017, 0.3491, 0.3477], ["Nb", "2i", 0.4079, 0.6519, 0.6538], ["Te", "2i", 0.0019, 0.7568, 0.9989], ["Te", "2i", 0.1666, 0.4087, 0.6784], ["Te", "2i", 0.1678, 0.918, 0.6765], ["Te", "2i", 0.3307, 0.5922, 0.3179], ["Te", "2i", 0.3338, 0.0837, 0.3365], ["Te", "2i", 0.4957, 0.7607, 0.0002]], "relaxed_in": "r²SCAN+rVV10", "starting_structure": "a guess, made by putting other elements into a known structure and scaling its cell"}, "values": {"mean_charges_e": {"Cr": 0.96, "Nb": 1.24, "Te": -0.57}, "mean_basin_volumes_Å3": {"Nb": 15.5, "Cr": 11.8, "Te": 34.2}}, "ground_state": {"method": "r²SCAN+rVV10", "program": "our DFT code", "energy_above_hull_meV_per_atom": 49, "magnetic_order": "antiferromagnetic"}, "notes_on_the_results": {"notes": ["The remaining notes are on the crystal's structure and ground state.", "The crystal's relaxation began in space group C2/m with 9 atoms in the primitive cell, and didn't keep that symmetry.", "Against the structure on which the magnetic orders were first compared, the lowest one's relaxation strains the crystal by up to 1.0% and shifts atoms by up to 0.12 Å."]}, "run_times": {"this_property": ["Our DFT code, r²SCAN+rVV10 single point with Bader charges (36 atoms, 120 k-points, spin-polarised): 89 min on 16 vCPUs (Intel Xeon)."]}}